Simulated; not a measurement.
{"reaction": "Al(CH3)2Cl + SiH2I2 → Al(CH3)ClI + SiH2ICH3", "what": "Exchange of ligands in the gas: CH3 on Al changes places with I on the Si of SiH2I2.", "about": "One reaction of two uncharged molecules in the gas. The first is a precursor for atomic layer or chemical vapour deposition, a fragment of one or the product of its earlier exchanges, and the other a co-reactant, etchant, by-product or radical that it may meet. Such reactions run where doses overlap, and are only analogues of those on a surface. The reaction was listed by rule, so the same pair may react faster in another way, and its molecules may never have been made. Each is taken as a monomer, though some, such as BH3 and many of Al's, dimerise. Formulas show which atoms are joined, and no multiple bonds.", "method": {"program": "PySCF 2.15.1, in Gaussian basis sets with density fitting. Elements beyond Kr have scalar-relativistic core potentials, and lighter ones no relativity.", "search": "The learned potential OrbMol-v2 searched each molecule's shapes, conformers and spins. It sought the path from random guesses with the bonds half made, and by drawing the free molecules together, and followed each saddle down on both sides. Isomers of one complex are taken to interconvert freely.", "structures": "The lowest few forms of each molecule and the lowest path's saddles were relaxed in ωB97X-D3(BJ), in def2-TZVP with def2-SVP on C and H. So were that path's intermediates, and the reactants' complex and the deepest one where the potential binds them by over 34 kJ/mol, in one whole spin. That functional also gave the harmonic vibrations (by finite differences), the dipoles, the Mayer bond orders and the Hirshfeld charges, whose free atoms are spherical, spin-restricted Hartree–Fock ones.", "energies": "Single points on those structures in def2-TZVPD, with no counterpoise correction. ωB97M-V is the main method, and each molecule has the spin that is lowest in it. Open shells are unrestricted, and so is a singlet saddle, pair's complex or molecule with a partly filled d shell, where ωB97X-D3(BJ) finds that lower. Those states were tested for stability only in that functional, from which the others start. The d⁰ molecules of Cr, Ru and Os were tested too, unless a doubt says otherwise, but are taken as open shells only where all four functionals prefer that by 8 kJ/mol or more, since exact exchange favours it. Other singlet molecules are restricted and untested. r²SCAN has no exact exchange, and usually puts barriers too low. Spin–orbit coupling is left out, but for the levels of free O, OH and halogen atoms, which are from separate first-order PBE0 runs in our DFT code.", "CCSD(T)": "On restricted Hartree–Fock orbitals with a frozen core, in def2-TZVPP, plus MP2's change on going to def2-QZVPP. It isn't extrapolated to a complete basis. Transition metals' outer s and p shells, and the d shells of Ga to Br and In to I, are correlated in these valence bases with no counterpoise correction, which overbinds their saddles and complexes (by up to 26 kJ/mol, or 39%, in a few tests in MP2).", "thermal_terms": "Ideal gases at 1 bar, of rigid rotors with unscaled harmonic vibrations, each in one conformer. The entropy of modes under about 100 cm⁻¹ is damped by Grimme's formula. All the methods share these terms.", "rates": "Transition-state theory from the free reactants over each saddle, with Eckart's tunnelling. That is in series with their meeting, as hard spheres 5 Å across, and with the products' parting, by detailed balance with such a meeting (or for a single product, with its falling apart at kT/h). They're forward rates, in the limit of high pressure, with any complex in a steady state. An error of 10 kJ/mol changes one eightfold at 300 °C. The shared entropies' error can be tenfold too, and isn't in the spread."}, "known_errors": ["Against measurements on small molecules, ωB97M-V missed three of our five marks. Its reaction enthalpies are off by 7 kJ/mol on average (8%) in 27 cases with no transition metal, which passed, and by 20 (24%) in 14 with one, which missed. Its 16 rates of abstraction are off threefold on average, which passed. Its 12 other rates are off twentyfold, and their changes between like cases by 106%, which missed. The worst are its only two of transition metals: Ti(NMe2)4 with NH3 is ten million times too slow, for no known reason, and Fe(CO)4 with H2, which changes spin, 20,000 times too fast. Its 20 activation energies are off by 7 kJ/mol (42%), which missed. In that order CCSD(T), which lacks that Ti case, is off by 6%, 16%, elevenfold, eightfold and 21%. Four more cases have no calculated rate. Nearly all the rates are of silanes and germanes, and none is of Mo, W, Ru, Rh or Ir, nor of an exchange between centres, a silylation, an addition to an oxo or a transfer of O.", "In 47 random cases with a rate, most of them small, a separate search from other random starts gave one over ten times higher in 1 (2%), by 300,000 times, and over ten times lower in 2.", "DFT refines only the potential's lowest saddle for a stage, unless that fails. "], "molecules": {"Al(CH3)2Cl": {"spin": "singlet", "reacting_bonds": ["Al–C 1.94 Å, order 1.10"], "charges_e": ["Al +0.58"], "dipole_D": 2.18, "symmetry_number": 2}, "SiH2I2": {"spin": "singlet", "reacting_bonds": ["Si–I 2.41 Å, order 1.18"], "charges_e": ["Si +0.24"], "dipole_D": 0.84, "symmetry_number": 2}, "Al(CH3)ClI": {"spin": "singlet", "reacting_bonds": ["Al–I 2.44 Å, order 1.22"], "charges_e": ["Al +0.50"], "dipole_D": 1.95, "symmetry_number": 1}, "SiH2ICH3": {"spin": "singlet", "reacting_bonds": ["Si–C 1.86 Å, order 1.13"], "charges_e": ["Si +0.30"], "dipole_D": 1.96, "symmetry_number": 1}}, "reaction_enthalpy_at_298_K_kJ_mol": {"ωB97M-V": -72.4, "PW6B95-D3(BJ)": -70.8, "PBE0-D3(BJ)": -71.7, "r²SCAN-D4": -72.9, "CCSD(T)": -74.7, "range": "3.9 kJ/mol, 5% of their mean size", "signs": "agree"}, "of_which_zero_point_kJ_mol": 4.1, "reaction_entropy_at_298_K_J_mol_K": 10.2, "ωB97M-V_reaction_free_energy_at_1_bar_kJ_mol": {"100 °C": -76.6, "200 °C": -78.1, "300 °C": -79.6, "400 °C": -81.2}, "paths": [{"whole_spin": "singlet", "tries": 128, "path": "The lowest found. A lower one may exist.", "stages": [{"saddle_between": "the reactants' complex and the products' complex, by descents on the potential, whose saddle is like this one", "imaginary_mode_cm-1": "219i", "enthalpy_over_the_free_reactants_at_298_K_kJ_mol": {"ωB97M-V": 81.8, "PW6B95-D3(BJ)": 66.1, "PBE0-D3(BJ)": 67.4, "r²SCAN-D4": 74.8, "CCSD(T)": 86.4, "range": "20.3 kJ/mol, 27% of their mean size", "signs": "agree"}, "of_which_zero_point_kJ_mol": 6.7, "entropy_at_298_K_J_mol_K": -194.6, "parting": ["Al–C 2.04 Å, order 0.69", "Si–I 2.70 Å, order 0.68"], "forming": ["Al–I 2.59 Å, order 0.68", "Si–C 2.31 Å, order 0.50"], "other_bonds_between_the_two": ["Al–Si 2.83 Å, order 0.16"], "charge_on_the_first_reactants_atoms_e": -0.01, "structure_Å": "Al 0.00 0.00 0.00; C 1.79 -0.50 0.54; H 1.81 -1.55 0.88; H 2.13 0.12 1.38; H 2.51 -0.39 -0.28; C -0.63 -1.09 -1.61; H -1.15 -1.13 -2.58; H -0.92 -2.01 -1.07; H 0.43 -1.14 -1.91; Cl -1.55 0.10 1.45; I -0.16 2.25 -1.27; Si -2.24 0.57 -1.64; H -3.03 -0.58 -1.15; H -2.21 0.68 -3.10; I -3.81 2.32 -0.90"}], "lowest_complexes_found": [{"what": "the products' complex", "enthalpy_over_the_free_reactants_at_298_K_kJ_mol": {"ωB97M-V": -118.9, "PW6B95-D3(BJ)": -122.5, "PBE0-D3(BJ)": -123.0, "r²SCAN-D4": -114.9, "range": "8.1 kJ/mol, 7% of their mean size", "signs": "agree"}, "entropy_at_298_K_J_mol_K": -172.5, "parting": ["Al–C 4.04 Å, order 0.00", "Si–I 3.93 Å, order 0.03"], "forming": ["Al–I 2.49 Å, order 1.07", "Si–C 1.85 Å, order 1.17"], "other_bonds_between_the_two": ["Al–I 2.76 Å, order 0.46"], "charge_on_the_first_reactants_atoms_e": -0.1}, {"what": "the reactants' complex", "enthalpy_over_the_free_reactants_at_298_K_kJ_mol": {"ωB97M-V": -32.0, "PW6B95-D3(BJ)": -35.7, "PBE0-D3(BJ)": -35.6, "r²SCAN-D4": -29.3, "range": "6.4 kJ/mol, 19% of their mean size", "signs": "agree"}, "entropy_at_298_K_J_mol_K": -163.6, "parting": ["Al–C 1.95 Å, order 1.10", "Si–I 2.45 Å, order 1.03"], "forming": ["Al–I 2.85 Å, order 0.33", "Si–C 4.26 Å, order 0.00"], "charge_on_the_first_reactants_atoms_e": -0.21}]}], "rates": {"°C": [100, 200, 300, 400], "log10_rate_constant_cm3_per_molecule_and_s": {"ωB97M-V": [-28.0, -25.4, -23.7, -22.4], "PW6B95-D3(BJ)": [-25.8, -23.7, -22.2, -21.2], "PBE0-D3(BJ)": [-26.0, -23.8, -22.4, -21.3], "r²SCAN-D4": [-27.0, -24.6, -23.0, -21.9], "CCSD(T)": [-28.7, -25.9, -24.1, -22.8], "range": [2.9, 2.2, 1.9, 1.6]}, "ωB97M-V_log10_chance_per_collision": [-18.4, -15.9, -14.2, -13.0], "ωB97M-V_limited_at_300_°C_by": "a saddle", "ωB97M-V_tunnelling_factor_at_the_highest_saddle": [1.0, 1.0, 1.0, 1.0]}, "run_times": ["search over shapes, conformers and spins, with the learned potential OrbMol-v2, 4 runs (5 to 10 atoms): 13 to 28 s each on 4 vCPUs (AMD EPYC).", "ωB97X-D3(BJ) relaxations and vibrations, and single points in four functionals, in PySCF, 3 runs (5 to 10 atoms): 118 to 146 s each on 4 vCPUs (AMD EPYC).", "ωB97X-D3(BJ) relaxations and vibrations, and single points in four functionals, in PySCF (7 atoms): 146 s on 8 vCPUs (Intel Xeon).", "search for a reaction's path, with the learned potential OrbMol-v2, 2 runs (15 atoms): 291 to 412 s each on 16 vCPUs (AMD EPYC).", "ωB97X-D3(BJ) saddle search and vibrations, and single points in four functionals, in PySCF (15 atoms): 1,089 s on 8 vCPUs (AMD EPYC).", "ωB97X-D3(BJ) relaxation of a complex, its vibrations, and single points in four functionals, in PySCF, 2 runs (15 atoms): 1,127 to 1,162 s each on 8 vCPUs (AMD EPYC).", "CCSD(T) in a triple-zeta basis, and MP2 in that and a quadruple-zeta one, in PySCF (15 atoms): 4,476 s on 32 vCPUs (AMD EPYC).", "CCSD(T) in a triple-zeta basis, and MP2 in that and a quadruple-zeta one, in PySCF, 4 runs (5 to 10 atoms): 122 to 236 s each on 8 vCPUs (AMD EPYC)."]}